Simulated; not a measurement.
{"property": "local vibrational modes of a defect", "host": "monoclinic ZrO₂", "formula": "ZrO2", "defect": "Cl on a site of O paired with Mg on a site of Zr", "symbol": "Cl_O–Mg_Zr", "charge": "+3", "space_group_of_the_host": "P2_1/c", "series": ["Local modes of Cl on a site of O paired with another defect, in monoclinic ZrO₂", "Local modes of Cl_O–Mg_Zr in monoclinic ZrO₂, by charge", "Local modes of Cl_O–Mg_Zr(+3) across hosts"], "method": "Every value is calculated by DFT, and not measured, in the plane-wave PAW program VASP 6.6.1, and is in the meta-GGA r²SCAN unless it's under another method's name. The cell has 72 sites, on the lattice of r²SCAN in our DFT code, with one mean-value k-point, a cutoff of 500 eV and the PAW files Cl_GW, Mg, O_GW_new and Zr_sv_GW. Its charge has a uniform background, and its forces no correction for that. Each run began with a rough one in PBEsol, from neutral atoms, whose mismatch in charge can set off a BRMIX warning there. The form and spin that it starts from were the lowest at this charge in HSE06, in a search of many sites, shapes and spins in our DFT code, on an earlier build, in which this charge is stable for some Fermi levels. That leaves out states whose carrier spreads into the host's bands. Such a search misses a lower form in about 4% of cases. r²SCAN relaxed that start, and moved the light atom (Cl#1) by ±0.02 Å along three axes. The other force constants began as the perfect supercell's in r²SCAN, with guessed springs for new bonds. Those that a local mode needs were then calculated, by further moves along it, until at least 95% of it lay along calculated moves. That analysis is by our own code. To compare methods, the screened hybrid HSE06 and the GGAs PBEsol and RPBE were each set to relax the defect in that cell, and to move one light atom there along its stiffest axis. All keep that one lattice. Each method's own would change its values. There is no dispersion term, spin–orbit coupling, temperature or zero-point expansion of the lattice.", "lab_check": "For modes of heavier atoms, r²SCAN passed a check against 45 measured lines in semiconductors, with none in an oxide. It found no mode for one. Its harmonic values of the rest were 2.0% off on average and 9% at worst, and its changes between defects in one host were 8% off, with the right sign in 269 of the 270 that were over 3%. HSE06 was about 2% off, and PBEsol and RPBE 3 to 4% too low. Over both H and heavier atoms, 45 isotope shifts were 4.6% off. Most of the measured lines were read in abstracts, reviews and tables, and no mode in a gap of the host's bands was among them.", "known_error": "In 95 defects in oxides, nitrides and other crystals with wide gaps, a cell of about twice this size changed local modes by 0.5% on average and 2.6% at most, but for one that relaxed otherwise. A 2×2×2 k-mesh changed those of about 120 defects by 0.2% on average and 3% at most. Harder PAW files at 950 eV changed 115 defects' modes by 0.5% on average and 7% at most. Moving every atom changed three defects' by at most 0.2%. A mode near a band's edge can count as local in one cell and not in another, and one can be missed if it's weakly localised, above all in a gap, or if it lies mostly on a displaced neighbour. Under 1,000 cm⁻¹ HSE06's values, which come from its forces, are now and then rough. ", "definitions": "A local mode here lies outside the perfect crystal's phonon bands (over 1% above their top, or in a gap and 2.5% clear of them), and has at least 30% of its kinetic energy on the light atoms and their neighbours. The defect's other atoms may have modes of their own, which are given apart, and only where they were calculated and lie over 2% above the bands. The point group is that of the atoms within about 3 Å of the defect, to 0.05 Å. Modes that it makes degenerate are given as one, at their mean, since the cell's shape and its k-points can split them, and can lower the point group too. Wavenumbers are harmonic unless they're called anharmonic, and are for each element's commonest isotope. Whether a mode shows in infrared absorption or Raman scattering isn't calculated. A light atom's force constants and own wavenumbers are with every other atom held, along its three principal axes, and aren't lines of a spectrum. Its quartiles are those of the wavenumbers among which its kinetic energy along that axis is shared once all atoms move. Inside the host's bands these are rough, since they rest mostly on the perfect crystal's force constants, and are no sharp lines. A small v is a vacancy.", "notes": ["In the search this charge was not stable in r²SCAN, so it may not occur in equilibrium."], "structure_in_r²SCAN": {"shape": "One Cl lies between the sites, with 2 O at 1.63 to 1.65 Å, 1 Mg at 2.43 Å and 3 Zr at 2.82 to 3.13 Å. One Mg lies 0.68 Å from a 7-fold site of Zr, with 6 O at 1.95 to 2.54 Å and 1 Cl at 2.43 Å. A 3-fold site of O is empty, 3.11 Å from the Cl and 2.55 Å from the Mg. Those two atoms are 2.43 Å apart.", "point_group": "C1", "atoms_Å": {"Cl#1": "0.000 0.000 0.000", "O#2": "-0.382 -1.506 0.488", "O#3": "-0.160 0.817 1.419", "Mg#4": "-2.223 0.176 0.967", "Zr#5": "1.828 0.380 -2.111", "Zr#6": "-1.245 -2.265 -1.681", "Zr#7": "1.355 2.761 0.575"}, "largest_force_left_eV/Å": 0.007}, "electrons_in_r²SCAN": {"net_spin_μB": 0, "least_gap_within_one_spin_at_the_k_point_eV": 3.62, "energies_of_other_net_spins_above_it_unrelaxed_eV": {"2 μB": 3.59}}, "top_of_the_host's_phonon_bands_in_r²SCAN": "806 cm⁻¹, from the force constants of a perfect cell of 144 sites. Those lack the long-range field of the longest longitudinal optical waves, which may lie higher, or in a gap. Without that field a gap among the optical bands can also close, and a mode in it then isn't listed.", "local_modes": "In r²SCAN none was found about Cl#1, whose motion is shared among the host's own modes, or only weakly localised.", "light_atoms_in_r²SCAN": [{"atom": "Cl#1", "neighbours_Å": {"O#2": 1.628, "O#3": 1.646, "Mg#4": 2.43, "Zr#5": 2.818, "Zr#6": 3.083, "Zr#7": 3.129}, "principal_axes": [{"axis": "-0.04 0.94 0.35", "force_constant_eV/Å²": 28.2, "own_wavenumber_cm⁻¹": 468, "quartiles_cm⁻¹": [200, 360, 640]}, {"axis": "0.58 0.31 -0.76", "force_constant_eV/Å²": 22.7, "own_wavenumber_cm⁻¹": 420, "quartiles_cm⁻¹": [160, 330, 560]}, {"axis": "0.82 -0.17 0.55", "force_constant_eV/Å²": 12.7, "own_wavenumber_cm⁻¹": 314, "quartiles_cm⁻¹": [230, 290, 330]}]}], "own_wavenumber_of_Cl#1_along_its_stiffest_axis": {"by_method_cm⁻¹": {"r²SCAN": 468, "HSE06": 528, "PBEsol": 432, "RPBE": 430, "r²SCAN with harder PAW files at 950 eV": 472}, "methods'_range_as_%_of_their_mean": 21.0}, "bonds_by_method_Å": {"mean from Cl#1 to O#2 and O#3": {"r²SCAN": 1.637, "HSE06": 1.595, "PBEsol": 1.671, "RPBE": 1.676, "r²SCAN with harder PAW files at 950 eV": 1.627}}, "host_crystal": {"primitive_cell_Å": ["5.1534 0.0000 -0.0098", "0.0000 5.2249 0.0000", "-0.8617 0.0000 5.2606"], "supercell_matrices": {"72 sites": [[-1, 1, 1], [-1, -1, 1], [1, 0, 2]]}}, "run_times": ["r²SCAN relaxation, force constants and local modes, in VASP, in the small cell (72 atoms): 1,733 s on 16 vCPUs (Intel Xeon).", "HSE06 relaxation and displacements, in VASP, in the small cell (72 atoms): 3,840 s on 32 vCPUs (AMD EPYC).", "PBEsol relaxation and displacements, in VASP, in the small cell (72 atoms): 671 s on 16 vCPUs (Intel Xeon).", "RPBE relaxation and displacements, in VASP, in the small cell (72 atoms): 611 s on 16 vCPUs (AMD EPYC).", "r²SCAN relaxation and displacements, in VASP, in the small cell, with harder PAW files at 950 eV (72 atoms): 3,607 s on 16 vCPUs (AMD EPYC).", "r²SCAN single point at another spin, in VASP, in the small cell (72 atoms): 184 s on 16 vCPUs (AMD EPYC)."]}